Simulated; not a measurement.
{"material": "Fm-3m BaSe(100) on C2/c BiO₂(11-1)", "family": "junctions of semiconductors and insulators", "design": {"substrate": "BiO2", "film": "BaSe", "fit": 1}, "method": "One abrupt interface between two stoichiometric slabs in vacuum, at 0 K, with the film strained to the substrate. Indices are on the axes of each space group's standard setting. Each crystal was relaxed beforehand in r²SCAN+rVV10 in VASP. The learned potential PET-MAD ranked its faces and endings, and with D3 chose the arrangement, and but for magnetic metals and some other magnets set the film's thinning and inner displacements and each slab's far face, which DFT holds as they are. r²SCAN+rVV10 in our DFT code (PAW, 480 eV, dipole correction) relaxed up to 6 Å on each side of the interface, and the same atoms of each slab alone, for up to three pairs of endings. The values are those of the pair with the highest work of separation less the cost of its two cuts, which is the potential's less what the bare slabs gain in DFT. Band edges are those of the unstrained bulk crystals in HSE06, plus any spin–orbit shift from r²SCAN in VASP, lined up by the atoms' potentials in each slab's middle, and followed to the interface along any field there.", "check_against_measurements": {"summary": "The valence offsets were compared with published measurements on 103 pairs, whatever face was measured, and the conduction offsets on 40, many of them derived from measured gaps. They were 0.91 and 0.93 eV off (root mean square). Half of the valence offsets were within 0.38 eV, but 19 missed by over 1 eV, and the worst by 3.9 eV. Sorted afterwards, those with a face that is said to be made neutral by a partly filled plane, or with a warning of a field, did no better than predicting no change, and those with a gap of over 6 eV were about 1.2 eV off. The work and the dipole are unchecked. About a fifth of the library was added after this comparison: most of its magnets, ordered alloys and semimetals, every crystal of over 24 atoms, and those with Pr, Nd or a noble gas.", "properties": {"valence offset": {"bar": "missed, with a mean error in a change of 0.92 eV, against a bar of 0.35 and 1.76 for predicting no change", "least_change_taken_as_resolved": "0.95 eV"}, "conduction offset": {"bar": "missed, with a mean error in a change of 0.70 eV, against a bar of 0.35 and 1.42 for predicting no change", "least_change_taken_as_resolved": "0.95 eV"}}}, "known_limit": "Our DFT code often warns that a k-mesh, which is shifted off Γ, lacks the crystal's symmetry. For 107 bulk crystals with that warning, the HSE06 gaps were within 0.1 eV of VASP's. Its effect on the slabs is untested.", "warnings": ["Nothing tests how far the two crystals would react in time, or whether this interface could be grown. Other faces, endings or oxygen contents can give very different values."], "caution": "Some of these results are doubtful; see the notes after them.", "substrate": {"formula": "BiO2", "space_group": "C2/c", "lattice_lengths_A": [12.357, 5.165, 5.562], "face": "(11-1)", "cells_in_the_ending": 1, "outer_planes_before_relaxing": "BiO, O at 0.9 Å, O₂ at 1.8 Å, Bi₂O at 2.1 Å (the cut goes through a plane of Bi₂O₂, and leaves it partly filled, with BiO)", "on_the_relaxed_bare_face": "each element's outermost atom lies at a depth of 0.0 Å for O and 0.2 Å for Bi", "hse06_gap_eV": 2.31, "r2scan_rvv10_gap_without_spin_orbit_coupling_eV": 1.63, "spin_orbit_coupling_included": true, "bare_ionisation_energy_eV": 7.16, "bare_electron_affinity_eV": 4.85}, "film": {"formula": "BaSe", "space_group": "Fm-3m", "lattice_lengths_A": [6.609, 6.609, 6.609], "face": "(100)", "cells_in_the_ending": 1, "outer_planes_before_relaxing": "BaSe, BaSe at 3.3 Å", "on_the_relaxed_bare_face": "each element's outermost atom lies at a depth of 0.0 Å for Se and 0.0 Å for Ba", "note": "The lattice lengths are the unstrained crystal's, and the bare levels the strained film's.", "hse06_gap_eV": 2.67, "r2scan_rvv10_gap_without_spin_orbit_coupling_eV": 2.31, "spin_orbit_coupling_included": true, "bare_ionisation_energy_eV": 4.81, "bare_electron_affinity_eV": 2.14}, "fit": "4 cells of BaSe(100) on 2 of BiO₂(11-1), with [001] along [1-10], in 89.3 Å² and 168 atoms; the film is strained by +3.2% and −0.9% in the plane and −0.2% along its normal", "values": {"valence_offset_eV": 1.7, "conduction_offset_eV": 2.05, "work_of_separation_J_per_m2": 0.68, "shortest_distance_across_A": 2.67, "interface_dipole_eV": -0.65, "alignment": "staggered (type II), with the lower conduction edge in BiO₂ and the higher valence edge in BaSe"}, "standard_errors": {}, "definitions": {"valence_offset_eV": "The film's valence edge less the substrate's.", "conduction_offset_eV": "The film's conduction edge less the substrate's.", "work_of_separation_J_per_m2": "The energy to part the interface into two relaxed slabs, with the film still strained.", "shortest_distance_across_A": "The shortest distance between an atom of the substrate and one of the film.", "interface_dipole_eV": "How far joining raises the film's levels against the substrate's, from where a common vacuum level puts them."}, "search": ["the learned potential PET-MAD, with D3's dispersion, relaxed 32 placings, and has a work of separation of 0.83 J/m² for this one", "BiO₂ ends, before relaxing and in one cell of its face, in BiO, O at 0.9 Å, O₂ at 1.8 Å, Bi₂O at 2.1 Å (the cut goes through a plane of Bi₂O₂, and leaves it partly filled, with BiO)", "BaSe ends, before relaxing and in one cell of its face, in BaSe, BaSe at 3.3 Å"], "other_endings": [], "bonding": "shortest distance across 2.67 Å (Ba–O, the film's atom first); contacts within 1.17 times their covalent radii and 0.7 Å of both atoms' shortest: Ba–O 10.1 per nm² at 2.67–2.94 Å, Se–Bi 3.4 per nm² at 2.76–3.12 Å, Ba–Bi 1.1 per nm² at 3.37 Å", "structure": {"cell_A": [[6.696, 0.0, 0.0], [0.547, 13.342, 0.0], [0.0, 0.0, 51.2]], "symbols": "O Bi O O O Bi Bi O O O O Bi Bi O O O O Bi Bi O O O O Bi Bi O O O O Bi Bi O O O O Bi Bi O O O O Bi Bi O O O O Bi Bi O O O O Bi Bi O O O Bi O O Bi O O O Bi Bi O O O O Bi Bi O O O O Bi Bi O O O O Bi Bi O O O O Bi Bi O O O O Bi Bi O O O O Bi Bi O O O O Bi Bi O O O O Bi Bi O O O Bi O Ba Se Ba Se Ba Se Ba Se Ba Se Ba Se Ba Se Ba Se Ba Se Ba Se Ba Se Ba Se Ba Se Ba Se Ba Se Ba Se Ba Se Ba Se Ba Se Ba Se Ba Se Ba Se Ba Se Ba Se", "substrate_atoms": 120, "positions_from_the_learned_potential_A": [[3.96, 3.48, 6.86], [6.08, 3.84, 7.05], [6.04, 5.94, 7.26], [3.41, 5.75, 8.72], [1.19, 3.73, 8.61], [1.6, 0.11, 8.93], [3.25, 3.61, 8.78], [5.39, 3.58, 9.04], [3.15, 1.49, 9.13], [0.21, 1.31, 9.9], [5.93, 5.84, 10.6], [0.17, 3.35, 10.65], [5.12, 0.08, 10.73], [2.9, 4.09, 10.83], [5.04, 2.14, 11.45], [1.92, 1.86, 12.23], [3.35, 6.52, 12.48], [3.62, 3.13, 12.6], [5.43, 6.46, 12.6], [0.81, 6.41, 12.71], [5.32, 4.38, 12.96], [2.2, 4.15, 13.73], [4.25, 2.13, 14.35], [2.15, 6.22, 14.43], [0.39, 2.96, 14.53], [1.36, 0.38, 14.61], [0.34, 5.03, 15.24], [3.91, 4.79, 16.01], [1.72, 2.77, 16.25], [5.61, 6.05, 16.37], [3.8, 2.71, 16.37], [5.88, 2.66, 16.48], [3.69, 0.63, 16.72], [0.57, 0.4, 17.5], [6.24, 5.05, 18.12], [0.52, 2.46, 18.2], [2.38, 5.88, 18.3], [3.35, 3.29, 18.38], [5.4, 1.27, 19.0], [2.28, 1.04, 19.78], [3.72, 5.69, 20.02], [3.98, 2.3, 20.13], [5.78, 5.62, 20.1], [1.16, 5.53, 20.29], [5.66, 3.57, 20.56], [2.62, 3.29, 21.38], [4.69, 1.33, 21.89], [2.5, 5.38, 21.98], [0.73, 2.15, 22.14], [5.31, 6.2, 22.15], [0.74, 4.16, 22.97], [4.37, 4.01, 23.99], [2.18, 1.71, 23.72], [6.03, 5.42, 23.93], [4.28, 1.85, 23.91], [6.32, 1.65, 24.14], [1.19, 6.4, 24.33], [5.11, 6.57, 25.59], [1.39, 1.51, 25.82], [3.57, 2.01, 25.97], [0.88, 10.15, 6.86], [3.01, 10.52, 7.05], [2.96, 12.61, 7.26], [7.03, 12.42, 8.72], [4.81, 10.4, 8.61], [5.22, 6.78, 8.93], [6.87, 10.28, 8.78], [2.32, 10.25, 9.04], [6.77, 8.16, 9.13], [3.84, 7.98, 9.9], [2.85, 12.51, 10.6], [3.79, 10.02, 10.65], [2.05, 6.76, 10.73], [6.52, 10.76, 10.83], [1.97, 8.81, 11.45], [5.54, 8.53, 12.23], [6.98, 13.19, 12.48], [0.55, 9.8, 12.6], [2.36, 13.14, 12.6], [4.43, 13.08, 12.71], [2.25, 11.05, 12.96], [5.82, 10.82, 13.73], [1.17, 8.8, 14.35], [5.77, 12.89, 14.43], [4.01, 9.63, 14.53], [4.98, 7.05, 14.61], [3.96, 11.7, 15.24], [0.84, 11.46, 16.01], [5.35, 9.44, 16.25], [2.54, 12.72, 16.37], [0.73, 9.38, 16.37], [2.8, 9.33, 16.48], [0.62, 7.3, 16.72], [4.19, 7.07, 17.5], [3.17, 11.72, 18.12], [4.14, 9.13, 18.2], [6.0, 12.55, 18.3], [6.97, 9.96, 18.38], [2.33, 7.94, 19.0], [5.9, 7.71, 19.78], [0.64, 12.36, 20.02], [0.92, 8.97, 20.13], [2.7, 12.31, 20.07], [4.77, 12.25, 20.32], [2.6, 10.25, 20.56], [6.18, 9.99, 21.25], [1.56, 7.95, 21.89], [6.13, 12.04, 22.0], [4.39, 8.77, 21.95], [2.2, 12.92, 22.09], [4.39, 10.75, 22.97], [1.38, 10.6, 23.66], [5.86, 8.46, 23.57], [2.95, 12.02, 23.74], [1.25, 8.5, 23.93], [3.31, 8.31, 23.98], [4.73, 13.07, 24.15], [2.17, 12.67, 25.53], [4.9, 8.73, 25.47], [0.53, 8.83, 25.87], [6.09, 10.59, 44.31], [2.74, 10.59, 44.34], [2.75, 10.59, 41.1], [6.09, 10.59, 41.1], [6.09, 10.59, 37.79], [2.74, 10.59, 37.79], [2.74, 10.59, 34.5], [6.09, 10.59, 34.5], [5.98, 10.6, 31.12], [2.62, 10.58, 31.28], [2.06, 10.64, 27.46], [5.54, 10.71, 27.99], [5.82, 3.92, 44.31], [2.47, 3.92, 44.34], [2.47, 3.92, 41.1], [5.82, 3.92, 41.1], [5.82, 3.92, 37.79], [2.47, 3.92, 37.79], [2.47, 3.92, 34.5], [5.82, 3.92, 34.5], [5.95, 3.87, 30.94], [2.58, 3.94, 31.29], [3.27, 4.75, 26.36], [6.37, 3.86, 27.53], [2.33, 0.58, 44.31], [5.68, 0.58, 44.34], [5.68, 0.58, 41.1], [2.33, 0.58, 41.1], [2.33, 0.58, 37.79], [5.68, 0.58, 37.79], [5.68, 0.58, 34.5], [2.33, 0.58, 34.5], [2.24, 0.62, 31.32], [5.52, 0.61, 31.26], [4.93, 0.59, 27.76], [1.63, 0.39, 28.38], [2.61, 7.25, 44.31], [5.96, 7.25, 44.34], [5.96, 7.26, 41.1], [2.61, 7.25, 41.1], [2.61, 7.25, 37.79], [5.95, 7.25, 37.79], [5.95, 7.25, 34.5], [2.61, 7.25, 34.5], [2.77, 7.24, 31.15], [6.11, 7.21, 31.23], [6.54, 7.08, 27.89], [3.09, 7.53, 28.0]], "relaxed_positions_A": [[3.96, 3.48, 6.86], [6.08, 3.84, 7.05], [6.04, 5.94, 7.26], [3.41, 5.75, 8.72], [1.19, 3.73, 8.61], [1.6, 0.11, 8.93], [3.25, 3.61, 8.78], [5.39, 3.58, 9.04], [3.15, 1.49, 9.13], [0.21, 1.31, 9.9], [5.93, 5.84, 10.6], [0.17, 3.35, 10.65], [5.12, 0.08, 10.73], [2.9, 4.09, 10.83], [5.04, 2.14, 11.45], [1.92, 1.86, 12.23], [3.35, 6.52, 12.48], [3.62, 3.13, 12.6], [5.43, 6.46, 12.6], [0.81, 6.41, 12.71], [5.32, 4.38, 12.96], [2.2, 4.15, 13.73], [4.25, 2.13, 14.35], [2.15, 6.22, 14.43], [0.39, 2.96, 14.53], [1.36, 0.38, 14.61], [0.34, 5.03, 15.24], [3.91, 4.79, 16.01], [1.72, 2.77, 16.25], [5.61, 6.05, 16.37], [3.8, 2.71, 16.37], [5.88, 2.66, 16.48], [3.69, 0.63, 16.72], [0.57, 0.4, 17.5], [6.24, 5.05, 18.12], [0.52, 2.46, 18.2], [2.38, 5.88, 18.3], [3.35, 3.29, 18.38], [5.4, 1.27, 19.0], [2.28, 1.04, 19.78], [3.72, 5.69, 20.02], [3.99, 2.3, 20.13], [5.79, 5.62, 20.15], [1.17, 5.55, 20.26], [5.68, 3.56, 20.48], [2.59, 3.31, 21.28], [4.7, 1.34, 21.84], [2.5, 5.37, 21.97], [0.74, 2.13, 22.08], [5.38, 6.13, 22.21], [0.76, 4.13, 22.91], [4.3, 3.99, 23.78], [2.2, 1.72, 23.62], [6.07, 5.27, 24.04], [4.27, 1.83, 23.88], [6.3, 1.63, 24.07], [1.19, 6.4, 24.25], [5.05, 6.6, 25.44], [1.35, 1.47, 25.74], [3.54, 2.05, 25.9], [0.88, 10.15, 6.86], [3.01, 10.52, 7.05], [2.96, 12.61, 7.26], [7.03, 12.42, 8.72], [4.81, 10.4, 8.61], [5.22, 6.78, 8.93], [6.87, 10.28, 8.78], [2.32, 10.25, 9.04], [6.77, 8.16, 9.13], [3.84, 7.98, 9.9], [2.85, 12.51, 10.6], [3.79, 10.02, 10.65], [2.05, 6.76, 10.73], [6.52, 10.76, 10.83], [1.97, 8.81, 11.45], [5.54, 8.53, 12.23], [6.98, 13.19, 12.48], [0.55, 9.8, 12.6], [2.36, 13.14, 12.6], [4.43, 13.08, 12.71], [2.25, 11.05, 12.96], [5.82, 10.82, 13.73], [1.17, 8.8, 14.35], [5.77, 12.89, 14.43], [4.01, 9.63, 14.53], [4.98, 7.05, 14.61], [3.96, 11.7, 15.24], [0.84, 11.46, 16.01], [5.35, 9.44, 16.25], [2.54, 12.72, 16.37], [0.73, 9.38, 16.37], [2.8, 9.33, 16.48], [0.62, 7.3, 16.72], [4.19, 7.07, 17.5], [3.17, 11.72, 18.12], [4.14, 9.13, 18.2], [6.0, 12.55, 18.3], [6.97, 9.96, 18.38], [2.33, 7.94, 19.0], [5.9, 7.71, 19.78], [0.64, 12.36, 20.02], [0.91, 8.97, 20.13], [2.7, 12.31, 20.08], [4.77, 12.26, 20.29], [2.6, 10.24, 20.49], [6.15, 10.0, 21.18], [1.55, 7.96, 21.86], [6.12, 12.02, 22.01], [4.37, 8.75, 21.94], [2.18, 12.88, 22.09], [4.35, 10.75, 22.85], [1.34, 10.59, 23.58], [5.83, 8.56, 23.53], [2.93, 11.97, 23.75], [1.19, 8.5, 23.91], [3.25, 8.36, 23.94], [4.73, 13.04, 24.07], [2.28, 12.57, 25.59], [4.83, 8.75, 25.45], [0.47, 8.8, 25.85], [5.79, 10.62, 44.3], [2.44, 10.62, 44.33], [2.44, 10.62, 41.09], [5.78, 10.62, 41.08], [5.78, 10.62, 37.78], [2.44, 10.62, 37.78], [2.44, 10.62, 34.48], [5.78, 10.62, 34.48], [5.69, 10.62, 31.14], [2.32, 10.61, 31.15], [1.95, 10.63, 27.57], [5.4, 10.74, 27.95], [5.51, 3.95, 44.3], [2.16, 3.95, 44.33], [2.17, 3.95, 41.09], [5.51, 3.95, 41.08], [5.51, 3.95, 37.78], [2.16, 3.95, 37.78], [2.16, 3.95, 34.48], [5.51, 3.95, 34.48], [5.54, 3.93, 31.26], [2.2, 3.97, 31.21], [2.99, 4.94, 25.93], [6.52, 4.06, 26.56], [2.03, 0.62, 44.3], [5.38, 0.62, 44.33], [5.38, 0.62, 41.09], [2.03, 0.62, 41.08], [2.03, 0.61, 37.78], [5.37, 0.61, 37.78], [5.37, 0.61, 34.48], [2.03, 0.61, 34.48], [1.91, 0.64, 31.32], [5.19, 0.67, 31.16], [4.66, 0.54, 27.79], [1.28, 0.49, 28.32], [2.3, 7.29, 44.3], [5.65, 7.29, 44.33], [5.65, 7.29, 41.09], [2.3, 7.29, 41.08], [2.3, 7.29, 37.78], [5.65, 7.29, 37.78], [5.65, 7.29, 34.48], [2.3, 7.29, 34.48], [2.5, 7.28, 31.17], [5.85, 7.22, 31.16], [6.44, 7.11, 27.91], [3.05, 7.45, 27.93]], "largest_force_eV_per_A": 0.019}, "notes_on_the_results": {"warnings": ["BiO₂'s bare levels, and so the dipole, are those of its partly filled plane, and may be far from a real surface's. So may the line-up, where the crystals hardly bond.", "The joined cell has rearranged, moving an atom of Ba in BaSe by 2.3 Å, and another search could end elsewhere."]}, "run_times": ["structure search with the learned potential PET-MAD and D3 (168 atoms): 651 s on 16 vCPUs (AMD EPYC).", "r²SCAN+rVV10 potentials and edges of a bulk crystal in our DFT code, 2 runs (2 to 12 atoms): 7 to 20 s each on 16 vCPUs (AMD EPYC, Intel Xeon).", "HSE06 band edges of a bulk crystal in our DFT code, 2 runs (2 to 12 atoms): 6 to 13 s each on 16 vCPUs (AMD EPYC).", "r²SCAN+rVV10 relaxation of a slab in our DFT code, 4 runs (48 to 168 atoms): 74 to 3,811 s each on 16 vCPUs (Intel Xeon).", "r²SCAN+rVV10 single point of a slab in our DFT code, 3 runs (48 to 168 atoms): 30 to 316 s each on 16 vCPUs (Intel Xeon)."]}